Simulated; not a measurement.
{"material": "Pnma YF₃(010) on I4/mmm Ca₄Sb₂O(001)", "family": "junctions of semiconductors and insulators", "design": {"substrate": "Ca4Sb2O", "film": "YF3", "fit": 1}, "method": "One abrupt interface between two stoichiometric slabs in vacuum, at 0 K, with the film strained to the substrate. Indices are on the axes of each space group's standard setting. Each crystal was relaxed beforehand in r²SCAN+rVV10 in VASP. The learned potential PET-MAD ranked its faces and endings, and with D3 chose the arrangement, and but for magnetic metals and some other magnets set the film's thinning and inner displacements and each slab's far face, which DFT holds as they are. r²SCAN+rVV10 in our DFT code (PAW, 480 eV, dipole correction) relaxed up to 6 Å on each side of the interface, and the same atoms of each slab alone, for up to three pairs of endings. The values are those of the pair with the highest work of separation less the cost of its two cuts, which is the potential's less what the bare slabs gain in DFT. Band edges are those of the unstrained bulk crystals in HSE06, plus any spin–orbit shift from r²SCAN in VASP, lined up by the atoms' potentials in each slab's middle, and followed to the interface along any field there.", "check_against_measurements": {"summary": "The valence offsets were compared with published measurements on 103 pairs, whatever face was measured, and the conduction offsets on 40, many of them derived from measured gaps. They were 0.91 and 0.93 eV off (root mean square). Half of the valence offsets were within 0.38 eV, but 19 missed by over 1 eV, and the worst by 3.9 eV. Sorted afterwards, those with a face that is said to be made neutral by a partly filled plane, or with a warning of a field, did no better than predicting no change, and those with a gap of over 6 eV were about 1.2 eV off. The work and the dipole are unchecked. About a fifth of the library was added after this comparison: most of its magnets, ordered alloys and semimetals, every crystal of over 24 atoms, and those with Pr, Nd or a noble gas.", "properties": {"valence offset": {"bar": "missed, with a mean error in a change of 0.92 eV, against a bar of 0.35 and 1.76 for predicting no change", "least_change_taken_as_resolved": "0.95 eV"}, "conduction offset": {"bar": "missed, with a mean error in a change of 0.70 eV, against a bar of 0.35 and 1.42 for predicting no change", "least_change_taken_as_resolved": "0.95 eV"}}}, "known_limit": "Our DFT code often warns that a k-mesh, which is shifted off Γ, lacks the crystal's symmetry. For 107 bulk crystals with that warning, the HSE06 gaps were within 0.1 eV of VASP's. Its effect on the slabs is untested.", "warnings": ["Nothing tests how far the two crystals would react in time, or whether this interface could be grown. Other faces, endings or oxygen contents can give very different values."], "substrate": {"formula": "Ca4Sb2O", "space_group": "I4/mmm", "lattice_lengths_A": [4.679, 4.679, 16.253], "face": "(001)", "cells_in_the_ending": 1, "outer_planes_before_relaxing": "Ca, Sb at 0.4 Å, Ca₂O at 2.7 Å", "on_the_relaxed_bare_face": "each element's outermost atom lies at a depth of 0.0 Å for Ca, 0.2 Å for Sb and 2.5 Å for O", "hse06_gap_eV": 1.36, "r2scan_rvv10_gap_without_spin_orbit_coupling_eV": 1.24, "spin_orbit_coupling_included": true, "bare_ionisation_energy_eV": 4.02, "bare_electron_affinity_eV": 2.66}, "film": {"formula": "YF3", "space_group": "Pnma", "lattice_lengths_A": [6.37, 6.835, 4.34], "face": "(010)", "cells_in_the_ending": 1, "outer_planes_before_relaxing": "F₂, Y₂F₂ at 1.3 Å, F₂ at 2.6 Å", "on_the_relaxed_bare_face": "each element's outermost atom lies at a depth of 0.0 Å for F and 1.2 Å for Y", "note": "The lattice lengths are the unstrained crystal's, and the bare levels the strained film's.", "hse06_gap_eV": 10.31, "r2scan_rvv10_gap_without_spin_orbit_coupling_eV": 8.72, "spin_orbit_coupling_included": true, "bare_ionisation_energy_eV": 10.7, "bare_electron_affinity_eV": 0.39}, "fit": "3 cells of YF₃(010) on 4 of Ca₄Sb₂O(001), with [100] along [1-10], in 87.6 Å² and 228 atoms; the film is strained by +3.9% and +1.7% in the plane and −1.8% along its normal", "values": {"valence_offset_eV": -6.74, "conduction_offset_eV": 2.21, "work_of_separation_J_per_m2": 0.48, "shortest_distance_across_A": 2.27, "interface_dipole_eV": -0.07, "alignment": "straddling (type I), with the lower conduction edge in Ca₄Sb₂O and the higher valence edge in Ca₄Sb₂O"}, "standard_errors": {}, "definitions": {"valence_offset_eV": "The film's valence edge less the substrate's.", "conduction_offset_eV": "The film's conduction edge less the substrate's.", "work_of_separation_J_per_m2": "The energy to part the interface into two relaxed slabs, with the film still strained.", "shortest_distance_across_A": "The shortest distance between an atom of the substrate and one of the film.", "interface_dipole_eV": "How far joining raises the film's levels against the substrate's, from where a common vacuum level puts them."}, "search": ["the learned potential PET-MAD, with D3's dispersion, relaxed 32 placings, and has a work of separation of 0.63 J/m² for this one", "Ca₄Sb₂O ends, before relaxing and in one cell of its face, in Ca, Sb at 0.4 Å, Ca₂O at 2.7 Å", "YF₃ ends, before relaxing and in one cell of its face, in F₂, Y₂F₂ at 1.3 Å, F₂ at 2.6 Å"], "other_endings": [], "bonding": "shortest distance across 2.27 Å (F–Ca, the film's atom first); contacts within 1.17 times their covalent radii and 0.7 Å of both atoms' shortest: F–Ca 5.7 per nm² at 2.27–2.39 Å, Y–Sb 4.6 per nm² at 3.48–3.67 Å", "structure": {"cell_A": [[4.679, 4.679, 0.0], [-9.358, 9.358, 0.0], [0.0, 0.0, 56.0]], "symbols": "Ca Sb Ca Ca O Sb Ca Ca Sb Ca Ca O Sb Ca Ca Sb Ca Ca O Sb Ca Ca Sb Ca Ca O Sb Ca Ca Sb Ca Ca O Sb Ca Ca Sb Ca Ca O Sb Ca Ca Sb Ca Ca O Sb Ca Ca Sb Ca Ca O Sb Ca Ca Sb Ca Ca O Sb Ca Ca Sb Ca Ca O Sb Ca Ca Sb Ca Ca O Sb Ca Ca Sb Ca Ca O Sb Ca F F Y Y F F F F F F Y Y F F F F F F Y Y F F F F F F Y Y F F F F F F Y Y F F F F F F Y Y F F F F F F Y Y F F F F F F Y Y F F F F F F Y Y F F F F F F Y Y F F F F F F Y Y F F F F F F Y Y F F F F F F Y Y F F F F F F Y Y F F F F F F Y Y F F F F F F Y Y F F F F F F Y Y F F F F F F Y Y F F F F", "substrate_atoms": 84, "positions_from_the_learned_potential_A": [[0.0, 9.36, 6.58], [-2.34, 7.02, 6.82], [-2.34, 9.35, 9.11], [0.0, 7.02, 9.11], [-0.0, 9.36, 9.05], [-2.34, 7.02, 11.38], [-0.0, 9.36, 11.8], [-2.34, 7.02, 14.55], [-0.0, 9.36, 14.97], [-0.0, 7.02, 17.24], [-2.34, 9.36, 17.24], [-2.34, 7.02, 17.24], [-0.0, 9.36, 19.5], [-2.34, 7.02, 19.92], [-4.68, 4.68, 22.68], [-2.34, 7.02, 23.1], [-2.34, 4.67, 25.32], [-4.66, 6.98, 25.33], [0.02, 9.34, 25.11], [-2.33, 6.99, 27.59], [0.05, 9.24, 28.3], [-4.68, 9.36, 6.58], [-2.34, 11.7, 6.82], [-7.02, 9.35, 9.11], [-4.68, 7.02, 9.11], [-4.68, 9.36, 9.05], [-2.34, 11.7, 11.38], [-4.68, 9.36, 11.8], [-7.02, 7.02, 14.55], [-4.68, 9.36, 14.97], [-4.68, 7.02, 17.24], [-7.02, 9.36, 17.24], [-2.34, 11.7, 17.24], [-4.68, 9.36, 19.5], [-2.34, 11.7, 19.92], [-4.68, 9.36, 22.68], [-2.34, 11.7, 23.1], [-2.29, 9.35, 25.32], [-4.68, 11.72, 25.37], [-4.67, 9.36, 25.4], [-6.9, 6.94, 27.63], [-4.6, 9.35, 27.83], [-4.68, 14.04, 6.58], [2.34, 2.34, 6.82], [2.34, 4.68, 9.11], [-4.68, 11.7, 9.11], [-4.68, 14.04, 9.05], [2.34, 2.34, 11.38], [4.68, 4.68, 11.8], [2.34, 2.34, 14.55], [4.68, 4.68, 14.97], [-4.68, 11.7, 17.24], [2.34, 4.68, 17.24], [2.34, 2.34, 17.24], [4.68, 4.68, 19.5], [2.34, 2.34, 19.92], [0.0, 0.0, 22.68], [2.34, 2.34, 23.1], [-7.04, 9.36, 25.39], [-0.01, 2.36, 25.35], [4.67, 4.68, 25.34], [2.27, 2.4, 27.62], [4.57, 4.74, 28.09], [0.0, 4.68, 6.58], [2.34, 7.02, 6.82], [-2.34, 4.68, 9.11], [0.0, 2.34, 9.11], [-0.0, 4.68, 9.05], [2.34, 7.02, 11.38], [-0.0, 4.68, 11.8], [-2.34, 2.34, 14.55], [-0.0, 4.68, 14.97], [-0.0, 2.34, 17.24], [-2.34, 4.68, 17.24], [2.34, 7.02, 17.24], [-0.0, 4.68, 19.5], [2.34, 7.02, 19.92], [0.0, 4.68, 22.68], [2.34, 7.02, 23.1], [2.31, 4.68, 25.35], [0.0, 7.01, 25.32], [-0.01, 4.69, 25.13], [-2.36, 2.36, 27.64], [-0.11, 4.76, 28.3], [0.87, 4.04, 49.42], [-2.08, 2.31, 49.42], [1.1, 5.88, 48.17], [-0.24, 2.54, 48.17], [-7.46, 11.05, 48.22], [3.38, 4.9, 48.22], [-2.11, 2.42, 46.86], [0.97, 4.01, 46.86], [-5.97, 12.59, 46.07], [0.23, 1.71, 46.07], [-4.45, 13.8, 44.79], [1.44, 3.23, 44.79], [-0.8, 4.01, 44.78], [2.57, 5.33, 44.78], [0.2, 1.7, 43.52], [-5.98, 12.56, 43.53], [1.01, 3.96, 42.69], [-2.16, 2.46, 42.68], [0.97, 5.91, 41.43], [-0.21, 2.43, 41.43], [-7.35, 11.01, 41.43], [3.32, 5.01, 41.42], [-2.16, 2.46, 40.17], [1.01, 3.96, 40.17], [-5.98, 12.56, 39.33], [0.2, 1.7, 39.33], [-4.43, 13.79, 38.07], [1.43, 3.23, 38.07], [-0.8, 4.01, 38.07], [2.57, 5.33, 38.07], [0.2, 1.7, 36.81], [-5.98, 12.56, 36.81], [1.01, 3.96, 35.98], [-2.16, 2.46, 35.97], [0.95, 5.92, 34.69], [-0.23, 2.44, 34.72], [-7.37, 11.08, 34.69], [3.3, 5.04, 34.72], [-2.17, 2.37, 33.33], [0.93, 4.03, 33.31], [-5.92, 12.74, 32.6], [0.22, 1.7, 32.56], [-8.75, 9.03, 31.5], [1.57, 3.15, 31.26], [-0.58, 3.76, 30.74], [2.19, 5.27, 31.06], [0.41, 1.3, 30.06], [-5.41, 12.93, 30.05], [-2.25, 7.16, 49.42], [-5.2, 5.43, 49.42], [-2.02, 9.0, 48.17], [-3.36, 5.66, 48.17], [-1.22, 4.82, 48.22], [0.26, 8.02, 48.22], [-5.23, 5.54, 46.86], [-2.14, 7.13, 46.86], [0.27, 6.35, 46.07], [-2.89, 4.83, 46.07], [1.79, 7.56, 44.79], [-1.68, 6.35, 44.79], [-3.92, 7.13, 44.78], [-0.55, 8.45, 44.78], [-2.92, 4.82, 43.52], [0.26, 6.32, 43.53], [-2.11, 7.08, 42.69], [-5.28, 5.58, 42.68], [-2.14, 9.03, 41.43], [-3.33, 5.54, 41.43], [-1.11, 4.77, 41.43], [0.21, 8.13, 41.42], [-5.28, 5.58, 40.17], [-2.11, 7.08, 40.17], [0.26, 6.33, 39.33], [-2.92, 4.82, 39.33], [1.8, 7.55, 38.07], [-1.69, 6.35, 38.07], [-3.92, 7.13, 38.07], [-0.55, 8.45, 38.07], [-2.92, 4.82, 36.81], [0.26, 6.32, 36.81], [-2.11, 7.08, 35.98], [-5.28, 5.58, 35.97], [-2.14, 9.0, 34.74], [-3.33, 5.49, 34.69], [-1.11, 4.76, 34.69], [0.21, 8.13, 34.71], [-5.27, 5.43, 33.28], [-2.22, 7.04, 33.37], [0.12, 6.67, 32.45], [-2.72, 4.76, 32.48], [1.88, 7.44, 31.17], [-1.92, 6.52, 31.18], [-4.2, 7.12, 31.15], [-0.98, 8.78, 30.61], [-3.05, 4.76, 30.09], [-0.03, 6.38, 30.04], [-5.37, 10.28, 49.42], [-8.32, 8.55, 49.42], [-5.14, 12.12, 48.17], [-6.48, 8.77, 48.17], [-4.34, 7.93, 48.22], [-2.86, 11.14, 48.22], [-8.35, 8.65, 46.86], [-5.26, 10.25, 46.86], [-2.85, 9.47, 46.07], [-6.01, 7.95, 46.07], [-1.33, 10.68, 44.79], [-4.8, 9.47, 44.79], [-7.03, 10.25, 44.78], [-3.66, 11.56, 44.78], [-6.03, 7.94, 43.52], [-2.86, 9.44, 43.53], [-5.23, 10.2, 42.69], [-8.4, 8.7, 42.68], [-5.26, 12.15, 41.43], [-6.45, 8.66, 41.43], [-4.23, 7.89, 41.43], [-2.91, 11.25, 41.42], [-8.4, 8.7, 40.17], [-5.22, 10.2, 40.17], [-2.86, 9.44, 39.33], [-6.04, 7.94, 39.33], [-1.31, 10.67, 38.07], [-4.81, 9.47, 38.07], [-7.03, 10.25, 38.07], [-3.66, 11.57, 38.07], [-6.03, 7.94, 36.81], [-2.86, 9.44, 36.81], [-5.23, 10.2, 35.98], [-8.4, 8.7, 35.97], [-5.31, 12.18, 34.76], [-6.45, 8.65, 34.85], [-4.22, 7.88, 34.71], [-2.89, 11.19, 34.67], [-8.35, 8.73, 33.6], [-5.23, 10.2, 33.58], [-2.86, 9.26, 32.5], [-6.06, 7.84, 32.81], [-1.63, 10.79, 31.32], [-4.92, 9.37, 31.6], [-6.83, 10.52, 31.52], [-3.75, 11.44, 31.63], [-6.66, 8.29, 30.54], [-3.7, 9.54, 29.89]], "relaxed_positions_A": [[0.0, 9.36, 6.58], [-2.34, 7.02, 6.82], [-2.34, 9.35, 9.11], [0.0, 7.02, 9.11], [-0.0, 9.36, 9.05], [-2.34, 7.02, 11.38], [0.0, 9.36, 11.8], [-2.34, 7.02, 14.55], [0.0, 9.36, 14.97], [0.0, 7.02, 17.24], [-2.34, 9.36, 17.24], [-2.34, 7.02, 17.24], [0.0, 9.36, 19.5], [-2.34, 7.02, 19.92], [-4.68, 4.68, 22.68], [-2.34, 7.02, 23.1], [-2.33, 4.69, 25.33], [-4.66, 7.0, 25.34], [0.02, 9.35, 25.26], [-2.33, 7.02, 27.61], [0.11, 9.31, 28.08], [-4.68, 9.36, 6.58], [-2.34, 11.7, 6.82], [-7.02, 9.35, 9.11], [-4.68, 7.02, 9.11], [-4.68, 9.36, 9.05], [-2.34, 11.7, 11.38], [-4.68, 9.36, 11.8], [-7.02, 7.02, 14.55], [-4.68, 9.36, 14.97], [-4.68, 7.02, 17.24], [-7.02, 9.36, 17.24], [-2.34, 11.7, 17.24], [-4.68, 9.36, 19.5], [-2.34, 11.7, 19.92], [-4.68, 9.36, 22.68], [-2.34, 11.7, 23.1], [-2.3, 9.36, 25.34], [-4.68, 11.72, 25.38], [-4.67, 9.38, 25.42], [-6.88, 6.95, 27.66], [-4.58, 9.36, 27.83], [-4.68, 14.04, 6.58], [2.34, 2.34, 6.82], [2.34, 4.68, 9.11], [-4.68, 11.7, 9.11], [-4.68, 14.04, 9.05], [2.34, 2.34, 11.38], [4.68, 4.68, 11.8], [2.34, 2.34, 14.55], [4.68, 4.68, 14.97], [-4.68, 11.7, 17.24], [2.34, 4.68, 17.24], [2.34, 2.34, 17.24], [4.68, 4.68, 19.5], [2.34, 2.34, 19.92], [0.0, 0.0, 22.68], [2.34, 2.34, 23.1], [-7.03, 9.37, 25.41], [-0.01, 2.35, 25.37], [4.68, 4.68, 25.38], [2.26, 2.38, 27.62], [4.55, 4.74, 28.06], [0.0, 4.68, 6.58], [2.34, 7.02, 6.82], [-2.34, 4.68, 9.11], [0.0, 2.34, 9.11], [-0.0, 4.68, 9.05], [2.34, 7.02, 11.38], [0.0, 4.68, 11.8], [-2.34, 2.34, 14.55], [0.0, 4.68, 14.97], [0.0, 2.34, 17.24], [-2.34, 4.68, 17.24], [2.34, 7.02, 17.24], [0.0, 4.68, 19.5], [2.34, 7.02, 19.92], [0.0, 4.68, 22.68], [2.34, 7.02, 23.1], [2.33, 4.68, 25.36], [0.01, 7.03, 25.33], [-0.0, 4.7, 25.32], [-2.33, 2.37, 27.64], [-0.04, 4.81, 28.04], [0.83, 4.0, 49.33], [-2.12, 2.27, 49.33], [1.06, 5.84, 48.08], [-0.28, 2.5, 48.08], [-7.5, 11.02, 48.14], [3.34, 4.86, 48.14], [-2.15, 2.38, 46.78], [0.93, 3.97, 46.78], [-6.01, 12.55, 45.99], [0.19, 1.67, 45.98], [-4.49, 13.76, 44.71], [1.4, 3.19, 44.71], [-0.84, 3.98, 44.69], [2.53, 5.29, 44.7], [0.16, 1.66, 43.44], [-6.02, 12.52, 43.44], [0.97, 3.92, 42.6], [-2.2, 2.42, 42.6], [0.93, 5.87, 41.34], [-0.25, 2.39, 41.34], [-7.39, 10.97, 41.34], [3.28, 4.98, 41.34], [-2.2, 2.42, 40.09], [0.97, 3.93, 40.08], [-6.02, 12.53, 39.24], [0.16, 1.66, 39.24], [-4.47, 13.75, 37.99], [1.39, 3.2, 37.99], [-0.84, 3.98, 37.99], [2.53, 5.29, 37.99], [0.16, 1.66, 36.73], [-6.02, 12.52, 36.73], [0.97, 3.92, 35.89], [-2.2, 2.42, 35.89], [0.93, 5.89, 34.56], [-0.26, 2.42, 34.6], [-7.4, 11.06, 34.65], [3.28, 4.99, 34.66], [-2.19, 2.35, 33.27], [0.89, 3.98, 33.26], [-5.96, 12.71, 32.55], [0.21, 1.64, 32.52], [-8.81, 9.0, 31.43], [1.51, 3.12, 31.14], [-0.71, 3.66, 30.82], [2.19, 5.23, 31.07], [0.37, 1.26, 30.01], [-5.48, 12.92, 29.99], [-2.29, 7.12, 49.33], [-5.24, 5.39, 49.33], [-2.06, 8.96, 48.08], [-3.4, 5.62, 48.08], [-1.26, 4.78, 48.14], [0.22, 7.98, 48.14], [-5.27, 5.5, 46.78], [-2.19, 7.09, 46.78], [0.23, 6.31, 45.99], [-2.93, 4.79, 45.98], [1.75, 7.52, 44.71], [-1.72, 6.31, 44.71], [-3.96, 7.09, 44.69], [-0.59, 8.41, 44.7], [-2.96, 4.78, 43.44], [0.22, 6.29, 43.44], [-2.15, 7.04, 42.6], [-5.32, 5.54, 42.6], [-2.19, 8.99, 41.34], [-3.37, 5.51, 41.34], [-1.15, 4.73, 41.34], [0.16, 8.1, 41.34], [-5.32, 5.54, 40.09], [-2.15, 7.04, 40.08], [0.22, 6.29, 39.24], [-2.96, 4.78, 39.24], [1.76, 7.51, 37.99], [-1.73, 6.32, 37.99], [-3.96, 7.1, 37.99], [-0.59, 8.41, 37.99], [-2.96, 4.78, 36.73], [0.22, 6.29, 36.73], [-2.15, 7.04, 35.89], [-5.32, 5.54, 35.89], [-2.15, 8.96, 34.63], [-3.37, 5.48, 34.56], [-1.16, 4.75, 34.62], [0.17, 8.09, 34.66], [-5.32, 5.39, 33.23], [-2.26, 7.03, 33.28], [0.12, 6.57, 32.43], [-2.78, 4.73, 32.43], [1.82, 7.39, 31.06], [-1.96, 6.43, 31.04], [-4.27, 7.08, 31.09], [-1.11, 8.61, 30.72], [-3.23, 4.72, 30.04], [-0.04, 6.19, 29.99], [-5.41, 10.24, 49.33], [-8.36, 8.51, 49.33], [-5.18, 12.08, 48.08], [-6.52, 8.74, 48.08], [-4.38, 7.9, 48.14], [-2.9, 11.1, 48.14], [-8.39, 8.62, 46.78], [-5.3, 10.21, 46.78], [-2.89, 9.43, 45.99], [-6.05, 7.91, 45.98], [-1.37, 10.64, 44.71], [-4.84, 9.43, 44.71], [-7.07, 10.21, 44.69], [-3.7, 11.53, 44.7], [-6.08, 7.9, 43.44], [-2.9, 9.4, 43.44], [-5.27, 10.16, 42.6], [-8.44, 8.66, 42.6], [-5.3, 12.11, 41.34], [-6.49, 8.63, 41.34], [-4.27, 7.85, 41.34], [-2.95, 11.21, 41.34], [-8.44, 8.66, 40.09], [-5.27, 10.16, 40.08], [-2.9, 9.41, 39.24], [-6.08, 7.9, 39.24], [-1.36, 10.63, 37.99], [-4.85, 9.43, 37.99], [-7.08, 10.21, 37.99], [-3.71, 11.53, 37.99], [-6.08, 7.9, 36.73], [-2.9, 9.4, 36.73], [-5.27, 10.16, 35.89], [-8.44, 8.66, 35.89], [-5.33, 12.14, 34.65], [-6.49, 8.62, 34.75], [-4.26, 7.84, 34.66], [-2.95, 11.16, 34.65], [-8.37, 8.69, 33.53], [-5.3, 10.15, 33.5], [-2.96, 9.29, 32.51], [-6.09, 7.77, 32.76], [-1.72, 10.71, 31.18], [-4.99, 9.32, 31.53], [-6.86, 10.51, 31.46], [-3.82, 11.41, 31.57], [-6.74, 8.27, 30.52], [-3.66, 9.52, 29.9]], "largest_force_eV_per_A": 0.054}, "run_times": ["structure search with the learned potential PET-MAD and D3 (228 atoms): 508 s on 16 vCPUs (Intel Xeon).", "r²SCAN+rVV10 potentials and edges of a bulk crystal in our DFT code, 2 runs (7 to 16 atoms): 5 to 9 s each on 16 vCPUs (AMD EPYC).", "HSE06 band edges of a bulk crystal in our DFT code, 2 runs (7 to 16 atoms): 9 s each on 16 vCPUs (AMD EPYC, Intel Xeon).", "r²SCAN+rVV10 relaxation of a slab in our DFT code, 3 runs (84 to 228 atoms): 44 to 2,600 s each on 16 vCPUs (AMD EPYC).", "r²SCAN+rVV10 single point of a slab in our DFT code, 3 runs (84 to 228 atoms): 33 to 459 s each on 16 vCPUs (AMD EPYC)."]}